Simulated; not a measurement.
{"series": "Bi clusters on bare GaN(10-10)", "what_changes": "the number of atoms", "about": "These values are gathered from the members' own records, and the series may have further members that aren't given here. A pair of members is compared in the methods that have both. The methods disagree on it if two put it in opposite orders, each by more than any stated margin, and it's otherwise too close to tell if one is within that margin. Signs are counted likewise. A percentage is null where the mean size is within the margin. Agreement between methods doesn't show that they're right.", "quantities": [{"quantity": "heaped less flat, for the whole cluster (positive if flat is lower), in eV", "methods_and_checks": ["Slab DFT in our DFT code, on the lowest flat and heaped clusters that a search with learned potentials and DFT found. Each semilocal method relaxed those, and any hybrid's or VASP's values are single points. A positive binding is a gain. One that breaks or much stretches a bond of the slab counts as reacted, and is used only where no other was found, or where most clusters react. A cluster is heaped if an atom sits on top of others, or stands over 1.2 Å above one and clearly further from the slab, so an upright one counts. Any other is called flat, and can be tilted, puckered or even three-dimensional. Either may be a saddle. This method missed our own marks against measurements. In r²SCAN+rVV10, dimers' binding on metals had a median error of 47% (0.09 eV; always guessing the measured median gives 34%), too strong in 6 of 14, with the right sign in 10 of 11 changes over 0.1 eV. Lone atoms' binding, nearly all on metals, had a median error of 26% (0.53 eV; always guessing the measured median gives 15%), too strong in 21 of 26, with the right sign in 48 of 62 changes over 0.1 eV. Whether the flat cluster of six is the lower gave the observed wetting in 50 of 59 pairs, and wrongly said 'wets' in 9 and 'does not wet' in 0, while guessing that metals alone are wetted gets 50. No nitride, silica or passivated face was among these. The search can miss a form's lowest cluster, and the slab, its mesh or a sheet's cell can be too small. A search of twice the effort from another seed, on 25 random pairs whose surface mostly stays intact, ended over 0.1 eV lower for 8 of 129 structures and as much higher for 1 (by at most 1.2 eV, or 11% of that one's binding against free atoms). It found 6 forms that the first hadn't, and missed 3. With a denser mesh (and a metal one layer thicker) or a wider sheet, the binding per atom of 12 clusters of four against free atoms moved by at most 0.09 eV (2%). Heaped less flat moved by at most 0.11 eV (10% of its mean size), but for one case whose new search missed the lowest heap, by 2.0 eV."], "members": [{"member": "2 atoms", "r²SCAN+rVV10": 2.65, "rev-vdW-DF2": 2.47, "HSE06+D3(BJ)": 2.93}, {"member": "3 atoms", "r²SCAN+rVV10": 1.23, "PBEsol": 1.3, "rev-vdW-DF2": 1.27}, {"member": "4 atoms", "r²SCAN+rVV10": 0.97, "PBEsol": 0.82, "rev-vdW-DF2": 0.97, "HSE06+D3(BJ)": 1.16}], "agreement": {"margin": 0.05, "all methods": {"on_each_member's_sign": {"agree": 3, "disagree": 0}, "on_each_pair's_order": {"agree": 3, "disagree": 0}}, "rev-vdW-DF2 against r²SCAN+rVV10": {"on_each_member's_sign": {"agree": 3, "disagree": 0}, "on_each_pair's_order": {"agree": 3, "disagree": 0}, "mean_difference": -0.0467, "mean_absolute_difference_as_percent_of_the_mean_size": 4.5, "mean_absolute_difference_in_changes_between_members_as_percent_of_their_mean_size": 13.1}, "HSE06+D3(BJ) against r²SCAN+rVV10": {"on_each_member's_sign": {"agree": 2, "disagree": 0}, "on_each_pair's_order": {"agree": 1, "disagree": 0}, "mean_difference": 0.235, "mean_absolute_difference_as_percent_of_the_mean_size": 13.0, "mean_absolute_difference_in_changes_between_members_as_percent_of_their_mean_size": 5.4}, "PBEsol against r²SCAN+rVV10": {"on_each_member's_sign": {"agree": 2, "disagree": 0}, "on_each_pair's_order": {"agree": 1, "disagree": 0}, "mean_difference": -0.04, "mean_absolute_difference_as_percent_of_the_mean_size": 10.0, "mean_absolute_difference_in_changes_between_members_as_percent_of_their_mean_size": 84.6}}}, {"quantity": "binding of the last atom, against a lone adatom, in eV", "methods_and_checks": ["Slab DFT in our DFT code, on the lowest flat and heaped clusters that a search with learned potentials and DFT found. Each semilocal method relaxed those, and any hybrid's or VASP's values are single points. A positive binding is a gain. One that breaks or much stretches a bond of the slab counts as reacted, and is used only where no other was found, or where most clusters react. A cluster is heaped if an atom sits on top of others, or stands over 1.2 Å above one and clearly further from the slab, so an upright one counts. Any other is called flat, and can be tilted, puckered or even three-dimensional. Either may be a saddle. This method missed our own marks against measurements. In r²SCAN+rVV10, dimers' binding on metals had a median error of 47% (0.09 eV; always guessing the measured median gives 34%), too strong in 6 of 14, with the right sign in 10 of 11 changes over 0.1 eV. Lone atoms' binding, nearly all on metals, had a median error of 26% (0.53 eV; always guessing the measured median gives 15%), too strong in 21 of 26, with the right sign in 48 of 62 changes over 0.1 eV. Whether the flat cluster of six is the lower gave the observed wetting in 50 of 59 pairs, and wrongly said 'wets' in 9 and 'does not wet' in 0, while guessing that metals alone are wetted gets 50. No nitride, silica or passivated face was among these. The search can miss a form's lowest cluster, and the slab, its mesh or a sheet's cell can be too small. A search of twice the effort from another seed, on 25 random pairs whose surface mostly stays intact, ended over 0.1 eV lower for 8 of 129 structures and as much higher for 1 (by at most 1.2 eV, or 11% of that one's binding against free atoms). It found 6 forms that the first hadn't, and missed 3. With a denser mesh (and a metal one layer thicker) or a wider sheet, the binding per atom of 12 clusters of four against free atoms moved by at most 0.09 eV (2%). Heaped less flat moved by at most 0.11 eV (10% of its mean size), but for one case whose new search missed the lowest heap, by 2.0 eV."], "members": [{"member": "2 atoms", "r²SCAN+rVV10": 1.31, "PBEsol": 1.61, "rev-vdW-DF2": 1.46, "HSE06+D3(BJ)": 1.44}, {"member": "3 atoms", "r²SCAN+rVV10": 0.44, "PBEsol": 0.61, "rev-vdW-DF2": 0.46}, {"member": "4 atoms", "r²SCAN+rVV10": 1.66, "PBEsol": 1.81, "rev-vdW-DF2": 1.75}], "agreement": {"margin": 0.05, "all methods": {"on_each_member's_sign": {"agree": 3, "disagree": 0}, "on_each_pair's_order": {"agree": 3, "disagree": 0}}, "PBEsol against r²SCAN+rVV10": {"on_each_member's_sign": {"agree": 3, "disagree": 0}, "on_each_pair's_order": {"agree": 3, "disagree": 0}, "mean_difference": 0.207, "mean_absolute_difference_as_percent_of_the_mean_size": 18.2, "mean_absolute_difference_in_changes_between_members_as_percent_of_their_mean_size": 12.3}, "rev-vdW-DF2 against r²SCAN+rVV10": {"on_each_member's_sign": {"agree": 3, "disagree": 0}, "on_each_pair's_order": {"agree": 3, "disagree": 0}, "mean_difference": 0.0867, "mean_absolute_difference_as_percent_of_the_mean_size": 7.6, "mean_absolute_difference_in_changes_between_members_as_percent_of_their_mean_size": 10.7}}}]}